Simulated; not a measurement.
{"property": "nucleation of a metal on a surface: a small cluster, flat against heaped", "metal": "Mo", "atoms": 5, "substrate": "bare ZrN(100)", "series": ["Mo clusters on bare ZrN(100), by the number of atoms", "Clusters of 5 atoms on bare ZrN(100), by the metal", "Clusters of 5 Mo atoms, by the substrate"], "slab": "The slab was cut from the bulk crystal, with 4 atomic layers. The lowest 2 are held at the bulk's places. Its cell has 104 atoms. ", "method": "Plane-wave PAW DFT, with a dipole correction, a 3×3 k-mesh and 0.15 eV of Gaussian smearing, from which the energies are extrapolated to none. r²SCAN+rVV10 (cutoff 510 eV) chose the structures. RPBE (510 eV) and PBEsol (510 eV) relaxed those again wherever they give a value, with no wider search. All are on r²SCAN+rVV10's lattice. In the DFT code each final energy had a search for lower electronic states with collinear spins, which doesn't try every magnetic order. There is no spin–orbit, zero-point or thermal term, and no vibrations were calculated. The free atom is in each method's lowest state, which needn't be the real atom's.", "search": "The learned potentials PET-MAD-S v1.6.0 and PET-OMat-S v1.0.0 (with D3) and a third one relaxed 470 random, grown and altered starts, and any that split or came within 4.3 Å of its periodic image was dropped. r²SCAN+rVV10 at 450 eV on a 2×2 k-mesh shifted off Γ began to relax 19 of their low structures, and went on with 6, of which 3 had the full settings. A potential also chose some of the relaxations' steps, but every structure here ends on DFT's own forces (at most 0.06 eV/Å, or 0.08 in the other relaxed methods).", "definitions": "A cluster is heaped if an atom sits on top of others, or stands over 1.2 Å above one and clearly further from the slab, so an upright one counts. Any other is called flat, and can be tilted, puckered or even three-dimensional. Either may be a saddle. One under which a bond of the slab has parted counts apart, as reacted. Reactions, alloying and defects weren't searched for. But for their difference, the energies are of the lower of flat and heaped, and a positive binding is a gain.", "known_errors": "This method missed our own marks against measurements. In r²SCAN+rVV10, dimers' binding on metals had a median error of 47% (0.09 eV; always guessing the measured median gives 34%), too strong in 6 of 14, with the right sign in 10 of 11 changes over 0.1 eV. Lone atoms' binding, nearly all on metals, had a median error of 26% (0.53 eV; always guessing the measured median gives 15%), too strong in 21 of 26, with the right sign in 48 of 62 changes over 0.1 eV. Whether the flat cluster of six is the lower gave the observed wetting in 50 of 59 pairs, and wrongly said 'wets' in 9 and 'does not wet' in 0, while guessing that metals alone are wetted gets 50. No nitride, silica or passivated face was among these. A search of twice the effort from another seed, on 25 random pairs of this sort, ended over 0.1 eV lower for 8 of 129 structures and as much higher for 1 (by at most 1.2 eV, or 11% of that one's binding against free atoms). It found 6 forms that the first hadn't, and missed 3. With a denser mesh (and a metal one layer thicker) or a wider sheet, the binding per atom of 12 clusters of four against free atoms moved by at most 0.09 eV (2%). Heaped less flat moved by at most 0.11 eV (10% of its mean size), but for one case whose new search missed the lowest heap, by 2.0 eV.", "doubts": ["Some of these results are doubtful; see the notes after them."], "energies_eV": {"heaped less flat, for the whole cluster (positive if flat is lower)": {"r²SCAN+rVV10": -0.54, "RPBE": -0.7, "PBEsol": -0.52}, "binding per atom, against lone adatoms": {"r²SCAN+rVV10": 1.47, "RPBE": 1.51, "PBEsol": 1.67}, "binding of the last atom, against a lone adatom": {"r²SCAN+rVV10": 1.51, "RPBE": 1.79, "PBEsol": 1.75}, "energy per atom over the bulk metal": {"r²SCAN+rVV10": 1.82, "RPBE": 1.73, "PBEsol": 1.83}, "binding per atom, against free atoms": {"r²SCAN+rVV10": 4.17, "RPBE": 3.92, "PBEsol": 5.29}, "binding against two clusters, of 3 and 2 atoms": {"r²SCAN+rVV10": 2.76, "RPBE": 2.76, "PBEsol": 2.83}}, "agreement_on_the_sign": {"heaped less flat, for the whole cluster (positive if flat is lower)": "all 3 methods agree", "binding per atom, against lone adatoms": "all 3 methods agree"}, "structures_in_r²SCAN+rVV10": {"surface_cell_ang": [[11.67, 0.0], [0.0, 11.67]], "flat": {"shape": "planar", "raised_atoms": 0, "distances_between_neighbours_ang": [2.37, 2.45, 2.51, 2.53, 2.74, 3.13], "each_atom's_nearest_in_the_slab_ang": ["N 2.13", "N 2.02", "N 2.12", "N 2.06", "N 2.06"], "heights_over_the_clean_slab's_highest_atom_but_H_ang": [1.94, 1.78, 1.92, 1.9, 1.9], "largest_move_of_a_slab_atom_but_H_ang": 0.22, "bader_charge_e": -0.44, "atoms'_Hirshfeld_moments_muB": [0.8, 0.4, 0.9, 0.5, 0.2], "moment_of_the_cell_muB": 3.1, "work_function_eV": 3.7, "binding_within_the_cluster_lifted_off_and_frozen_eV": 8.2, "binding_of_that_frozen_cluster_to_the_slab_eV": 12.09, "distance_to_its_periodic_image_ang": 5.6, "atoms_from_its_middle_ang": ["Mo -1.25 1.73 0.06", "Mo 1.18 0.47 -0.11", "Mo -0.59 -1.33 0.03", "Mo -2.73 -0.12 0.01", "Mo 3.38 -0.74 0.01"], "nearest_slab_atoms_ang": ["N 1.30 0.69 -2.11", "N 3.95 -1.09 -1.94", "N -3.20 -0.21 -2.00", "N -0.53 -2.03 -1.97", "N -1.39 2.47 -1.94", "Zr -0.92 0.24 -2.11", "Zr 1.74 -1.69 -1.93", "Zr 3.57 1.21 -1.88", "Zr -2.80 -2.53 -1.92", "Zr -3.69 2.09 -1.91", "Zr 0.88 3.01 -1.93", "Zr -5.47 -0.65 -1.87"]}, "heaped": {"shape": "three-dimensional", "raised_atoms": 1, "distances_between_neighbours_ang": [2.44, 2.44, 2.44, 2.44, 2.7, 2.7, 2.72, 2.72], "each_atom's_nearest_in_the_slab_ang": ["N 2.06", "N 2.06", "N 2.06", "N 2.06", "Zr 3.55"], "heights_over_the_clean_slab's_highest_atom_but_H_ang": [1.9, 1.9, 1.9, 1.9, 3.41], "largest_move_of_a_slab_atom_but_H_ang": 0.15, "bader_charge_e": -0.42, "atoms'_Hirshfeld_moments_muB": [0.6, -0.6, -0.6, 0.6, 0.0], "moment_of_the_cell_muB": 0.0, "work_function_eV": 3.68, "binding_within_the_cluster_lifted_off_and_frozen_eV": 9.05, "binding_of_that_frozen_cluster_to_the_slab_eV": 11.78, "distance_to_its_periodic_image_ang": 7.9, "atoms_from_its_middle_ang": ["Mo -0.37 1.88 -0.30", "Mo 0.37 -1.88 -0.30", "Mo -1.88 -0.39 -0.30", "Mo 1.88 0.39 -0.30", "Mo 0.00 0.00 1.21"], "nearest_slab_atoms_ang": ["N 0.45 -2.25 -2.33", "N 2.25 0.45 -2.33", "N -2.25 -0.45 -2.33", "N -0.45 2.25 -2.33", "Zr 0.00 0.00 -2.34", "Zr 1.84 2.77 -2.23", "Zr -1.84 -2.77 -2.23", "Zr 2.77 -1.84 -2.23", "Zr -2.77 1.84 -2.23", "Zr 0.91 -4.51 -2.24", "Zr 4.51 0.91 -2.24", "Zr -4.51 -0.91 -2.24", "Zr -0.91 4.51 -2.24"]}}, "lone_adatom": {"binding_against_the_free_atom_eV": {"r²SCAN+rVV10": 2.69, "RPBE": 2.41, "PBEsol": 3.62}, "in_r²SCAN+rVV10": {"each_atom's_nearest_in_the_slab_ang": ["N 1.96"], "heights_over_the_clean_slab's_highest_atom_but_H_ang": [1.73], "largest_move_of_a_slab_atom_but_H_ang": 0.23, "bader_charge_e": -0.53, "atoms'_Hirshfeld_moments_muB": [0.7], "moment_of_the_cell_muB": 0.4, "work_function_eV": 2.47}}, "free_atom's_unpaired_electrons": {"r²SCAN+rVV10": 6.0, "RPBE": 6.0, "PBEsol": 6.0}, "bulk_metal_cohesive_energy_eV": {"r²SCAN+rVV10": 5.99, "RPBE": 5.65, "PBEsol": 7.12}, "clean_slab_in_r²SCAN+rVV10": {"work_function_eV": 2.29}, "other_runs": "Those of the lone adatom, the clean slab and the other references are in this pair's record of two atoms, and each smaller cluster's in its own.", "notes_on_the_results": {"doubts": ["The program questioned the state or energy of the heaped cluster of 4 in RPBE (density_in_vacuum) and the heaped cluster in RPBE (density_in_vacuum)."]}, "run_times": ["relaxations with a learned potential, and not DFT, 5 runs (109 atoms): 1 to 21 s each on one shared H100.", "search for a cluster's structures on the learned potential PET-MAD-S v1.6.0 (109 atoms): 555 s on 8 vCPUs (AMD EPYC).", "search for a cluster's structures on the learned potential PET-OMat-S v1.0.0 (109 atoms): 627 s on 8 vCPUs (AMD EPYC).", "r²SCAN+rVV10 points of a first look at a cluster, in the DFT code, 8 runs (109 atoms): 228 to 800 s each on 16 vCPUs (AMD EPYC, Intel Xeon).", "r²SCAN+rVV10 points of a first look at a cluster (first steps chosen on PET-MAD-S v1.6.0, corrected to them), in the DFT code, 7 runs (109 atoms): 216 to 540 s each on 16 vCPUs (AMD EPYC, Intel Xeon).", "r²SCAN+rVV10 points of a first look at a cluster (first steps chosen on PET-OMat-S v1.0.0, corrected to them), in the DFT code, 4 runs (109 atoms): 166 to 1,074 s each on 16 vCPUs (AMD EPYC, Intel Xeon).", "r²SCAN+rVV10 points that relax a cluster (first steps chosen on PET-MAD-S v1.6.0, corrected to them), in the DFT code, 4 runs (109 atoms): 354 to 565 s each on 16 vCPUs (AMD EPYC, Intel Xeon).", "r²SCAN+rVV10 points that relax a cluster, with the search for lower states (first steps chosen on PET-MAD-S v1.6.0, corrected to them), in the DFT code, 2 runs (109 atoms): 1,311 to 1,895 s each on 32 vCPUs (AMD EPYC).", "r²SCAN+rVV10 points that relax a cluster, with the search for lower states (first steps chosen on PET-OMat-S v1.0.0, corrected to them), in the DFT code (109 atoms): 3,352 s on 32 vCPUs (AMD EPYC).", "RPBE points that relax a cluster, with the search for lower states (first steps chosen on PET-MAD-S v1.6.0, corrected to them), in the DFT code (109 atoms): 2,115 s on 32 vCPUs (Intel Xeon).", "PBEsol points that relax a cluster, with the search for lower states (first steps chosen on PET-MAD-S v1.6.0, corrected to them), in the DFT code (109 atoms): 1,263 s on 32 vCPUs (AMD EPYC).", "r²SCAN+rVV10 single points of a cluster lifted off its slab, with the search for lower states, in the DFT code, 2 runs (5 atoms): 590 to 858 s each on 8 vCPUs (Intel Xeon).", "RPBE points that relax a cluster, with the search for lower states (first steps chosen on PET-OMat-S v1.0.0, corrected to them), in the DFT code (109 atoms): 1,256 s on 32 vCPUs (AMD EPYC).", "PBEsol points that relax a cluster, with the search for lower states (first steps chosen on PET-OMat-S v1.0.0, corrected to them), in the DFT code (109 atoms): 1,441 s on 32 vCPUs (AMD EPYC)."]}